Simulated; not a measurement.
{"formula": "La5O4(TeO3)2Br3", "space_group": "C2/m", "property": "Bader charges", "method": {"name": "r²SCAN, with Bader's analysis of the density", "program": "our DFT code", "known_error": "In our tests on over 100 crystals, our DFT code's and VASP's mean charges of an element differed by 0.01 e in the median, and by about 0.3 e at most, in perchlorates, where our DFT code's match a calculation with all the electrons."}, "notes": ["Sites are numbered by element in the order of the structure's list, and are given only where an element's atoms differ by 0.05 e or more.", "A Bader charge is not an oxidation state: in a salt it's usually smaller, and in an alloy it also counts how the atoms share the space.", "Our own script averages the atoms' charges, and gives any maximum of the density on a bond between two like atoms of a non-metal or metalloid to those atoms.", "The values leave out spin–orbit coupling.", "The remaining notes are on the crystal's structure and ground state.", "The gap in r²SCAN is typically 20 to 30% too narrow, by our tests."], "structure": {"cell": {"a": 13.117, "b": 5.753, "c": 10.514, "beta": 93.84}, "sites": [["La", "2a", 0, 0, 0], ["La", "4i", 0.2962, 0, 0.104], ["La", "4i", 0.3857, 0, 0.7699], ["Te", "4i", 0.0726, 0, 0.6834], ["Br", "2d", 0, 0.5, 0.5], ["Br", "4i", 0.1812, 0, 0.3673], ["O", "4i", 0.2082, 0, 0.7437], ["O", "8j", 0.0391, 0.2394, 0.798], ["O", "8j", 0.1488, 0.2533, 0.0573]], "relaxed_in": "r²SCAN", "starting_structure": "a guess, made by putting other elements into another crystal's structure, and relaxing or resizing it with learned potentials"}, "values": {"mean_charges_e": {"La": 2.16, "Te": 2.32, "Br": -0.74, "O": -1.32}, "charges_of_unlike_sites_e": {"O1": -1.29, "O2": -1.31, "O3": -1.35}, "mean_basin_volumes_Å3": {"La": 19.2, "Te": 19.5, "Br": 37.8, "O": 14.7}}, "ground_state": {"method": "r²SCAN", "program": "our DFT code", "energy_above_hull_meV_per_atom": 0, "magnetic_order": "none"}, "run_times": {"this_property": ["Our DFT code, r²SCAN single point with Bader charges (20 atoms, 108 k-points): 14 s on 16 vCPUs (Intel Xeon)."]}}